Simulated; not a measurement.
{"series": "Single impacts of O at 5 eV on monoclinic HfO₂(-111), along the normal, aimed at point 1 of an evenly scattered sequence", "what_changes": "the surface's ending or coverage, and with it the atoms at the aim", "about": "These values are gathered from the members' own records, and the series may have further members that aren't given here. A pair of members is compared in the methods that have both. The methods disagree on it if two put it in opposite orders, each by more than any stated margin, and it's otherwise too close to tell if one is within that margin. Signs are counted likewise. A percentage is null where the mean size is within the margin. Agreement between methods doesn't show that they're right.", "quantities": [{"quantity": "the share of its energy that the projectile takes away, in %", "methods_and_checks": ["Each value is from one trajectory of a neutral atom into a slab at rest, by Born–Oppenheimer dynamics in VASP in the functional that is named. It hasn't been checked against measurements. The periodic cells are small, which can change what leaves and the damage. Such cells were tested against much larger ones with Ar, on a learned potential. Where either cell lost an atom off its top, both lost as many in about 70%. The counts of broken bonds differed by 28% of their mean. Bonds are judged by distance."], "members": [{"member": "bare monoclinic HfO₂(-111)", "note": "In r²SCAN: The O stays, and once relaxed lies 0.2 Å beneath the host's top, bonded to 3 Hf and 1 O (1.48 to 3.01 Å). Nothing leaves within 252 fs. Once relaxed, the slab's remaining atoms are within 0.4 Å of their places, and no bond between them is broken or new. Its own record lists a doubt.", "r²SCAN": 0.0}, {"member": "fluorinated monoclinic HfO₂(-111), with 18.3 F per nm²", "note": "In r²SCAN: The O stays, and once relaxed lies 0.9 Å above the host's top, bonded to 3 Hf and 1 O (1.48 to 2.92 Å). Nothing leaves within 323 fs. Once relaxed, atoms of the slab that have moved by over 1 Å: none. The furthest move is 0.70 Å. Bonds between its remaining atoms that are broken: 2 Hf–O. New ones: none. Its own record lists a doubt.", "r²SCAN": 0.0, "PBEsol": 0.0}]}, {"quantity": "the projectile's greatest depth beneath the top layer of Hf atoms, in Å", "methods_and_checks": ["Each value is from one trajectory of a neutral atom into a slab at rest, by Born–Oppenheimer dynamics in VASP in the functional that is named. It hasn't been checked against measurements. That layer's height is the one above which the slab at rest has about one such atom per 30 Å²."], "members": [{"member": "bare monoclinic HfO₂(-111)", "note": "Its highest Hf, which is bonded to 6 O, lies 0.3 Å above that layer, and its highest atom of any kind 1.2 Å. Its own record lists a doubt.", "r²SCAN": -0.25}, {"member": "fluorinated monoclinic HfO₂(-111), with 18.3 F per nm²", "note": "Its highest Hf, which is bonded to 3 O and 5 F, lies 0.3 Å above that layer, and its highest atom of any kind 2.1 Å. Its own record lists a doubt.", "r²SCAN": -0.44, "PBEsol": -0.71}]}, {"quantity": "the greatest kinetic energy of any of the slab's atoms, in eV", "methods_and_checks": ["Each value is from one trajectory of a neutral atom into a slab at rest, by Born–Oppenheimer dynamics in VASP in the functional that is named. It hasn't been checked against measurements."], "members": [{"member": "bare monoclinic HfO₂(-111)", "note": "Its own record lists a doubt.", "r²SCAN": 2.19}, {"member": "fluorinated monoclinic HfO₂(-111), with 18.3 F per nm²", "note": "Its own record lists a doubt.", "r²SCAN": 1.29, "PBEsol": 0.99}]}, {"quantity": "the potential energy at the step with the greatest force on the projectile, in eV", "methods_and_checks": ["Single points in VASP on structures from one r²SCAN trajectory for each member, counted from the slab at rest and the projectile far away. All the methods share those structures, and what an impact leaves is partly chance, so their agreement doesn't make a jump between members a trend. No such energy has been checked against a measurement."], "members": [{"member": "bare monoclinic HfO₂(-111)", "note": "Its own record lists a doubt.", "r²SCAN": 2.69, "r²SCAN+rVV10": 2.57, "PBEsol": 1.75, "RPBE": 3.29}, {"member": "fluorinated monoclinic HfO₂(-111), with 18.3 F per nm²", "note": "Its own record lists a doubt.", "r²SCAN": 2.62, "r²SCAN+rVV10": 2.44, "PBEsol": 1.65, "RPBE": 3.21}], "agreement": {"margin": 0.2, "all methods": {"on_each_member's_sign": {"agree": 2, "disagree": 0}, "on_each_pair's_order": {"agree": 0, "disagree": 0, "too_close_to_tell": 1}}, "r²SCAN+rVV10 against r²SCAN": {"on_each_member's_sign": {"agree": 2, "disagree": 0}, "on_each_pair's_order": {"agree": 0, "disagree": 0, "too_close_to_tell": 1}, "mean_difference": -0.15, "mean_absolute_difference_as_percent_of_the_mean_size": 5.6, "mean_absolute_difference_in_changes_between_members_as_percent_of_their_mean_size": null}, "PBEsol against r²SCAN": {"on_each_member's_sign": {"agree": 2, "disagree": 0}, "on_each_pair's_order": {"agree": 0, "disagree": 0, "too_close_to_tell": 1}, "mean_difference": -0.955, "mean_absolute_difference_as_percent_of_the_mean_size": 36.0, "mean_absolute_difference_in_changes_between_members_as_percent_of_their_mean_size": null}, "RPBE against r²SCAN": {"on_each_member's_sign": {"agree": 2, "disagree": 0}, "on_each_pair's_order": {"agree": 0, "disagree": 0, "too_close_to_tell": 1}, "mean_difference": 0.595, "mean_absolute_difference_as_percent_of_the_mean_size": 22.4, "mean_absolute_difference_in_changes_between_members_as_percent_of_their_mean_size": null}}}, {"quantity": "the lasting energy of the relaxed slab and of all that left it, in eV", "methods_and_checks": ["Single points in VASP on structures from one r²SCAN trajectory for each member, counted from the slab at rest and the projectile far away. All the methods share those structures, and what an impact leaves is partly chance, so their agreement doesn't make a jump between members a trend. No such energy has been checked against a measurement. The periodic cells are small, which can change what leaves and the damage. Such cells were tested against much larger ones with Ar, on a learned potential. Where either cell lost an atom off its top, both lost as many in about 70%. The counts of broken bonds differed by 28% of their mean. Bonds are judged by distance."], "members": [{"member": "bare monoclinic HfO₂(-111)", "note": "Its own record lists a doubt.", "r²SCAN": -2.35, "r²SCAN+rVV10": -2.47, "PBEsol": -3.09, "RPBE": -2.07}, {"member": "fluorinated monoclinic HfO₂(-111), with 18.3 F per nm²", "note": "Its own record lists a doubt.", "r²SCAN": -1.24, "r²SCAN+rVV10": -1.32, "PBEsol": -1.96, "RPBE": -1.15}], "agreement": {"margin": 0.3, "all methods": {"on_each_member's_sign": {"agree": 2, "disagree": 0}, "on_each_pair's_order": {"agree": 1, "disagree": 0}}, "r²SCAN+rVV10 against r²SCAN": {"on_each_member's_sign": {"agree": 2, "disagree": 0}, "on_each_pair's_order": {"agree": 1, "disagree": 0}, "mean_difference": -0.1, "mean_absolute_difference_as_percent_of_the_mean_size": 5.6, "mean_absolute_difference_in_changes_between_members_as_percent_of_their_mean_size": 3.6}, "PBEsol against r²SCAN": {"on_each_member's_sign": {"agree": 2, "disagree": 0}, "on_each_pair's_order": {"agree": 1, "disagree": 0}, "mean_difference": -0.73, "mean_absolute_difference_as_percent_of_the_mean_size": 40.7, "mean_absolute_difference_in_changes_between_members_as_percent_of_their_mean_size": 1.8}, "RPBE against r²SCAN": {"on_each_member's_sign": {"agree": 2, "disagree": 0}, "on_each_pair's_order": {"agree": 1, "disagree": 0}, "mean_difference": 0.185, "mean_absolute_difference_as_percent_of_the_mean_size": 10.3, "mean_absolute_difference_in_changes_between_members_as_percent_of_their_mean_size": 17.1}}}]}